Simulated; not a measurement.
{"property": "cleavage", "host": "ZrO2", "host_structure": "baddeleyite", "plane": "(0 1 0)", "series": ["The cleavage of baddeleyite ZrO2", "The cleavage of baddeleyite crystals on (0 1 0)"], "definition": "The work of separation is the energy to part the crystal at a cut, per unit area, and so is the sum of the two new faces' energies. The rigid one moves the two sides apart with no atom relaxed, and the traction is its slope with the opening. The cut is the one with the lowest relaxed work that was found in the plane's own cell, and the lowest work also counts any wider cell that was searched. Griffith's toughness is the stress intensity at which a sharp mode-I crack on this plane releases the lowest work, by anisotropic elasticity in plane strain. It is given as a range over the directions of the crack's front. It leaves out lattice trapping and plastic flow, so a ductile metal's real toughness is far higher. The z axis is the plane's normal, so a slab's upper face is (0 1 0).", "method": "r²SCAN in VASP 6.6.1 (a patched build), on 36 atoms that are 15.7 Å thick, in a cell of 5.15 × 5.33 Å at 81°, with about 12.5 Å of vacuum once they're apart. The learned potential PET-MAD ranked 20 cuts of the plane's own cell, and searched the lowest for other forms, in 160 relaxations from shakes and bursts of heat. It searched 3 doubled cells likewise, for reconstructions and stepped cuts, in 3048 more. r²SCAN then relaxed the starts that are listed, and every value and structure here is DFT's. No atom was added or removed, and a reconstruction of a longer period would be missed. Forms in which N or O pairs as in a molecule were left out, where there was any other. Proposed forms in which a layer peels off were left out, since in a metastable crystal they begin another phase. So were clean faces on which the search's heat or hard shakes had put an atom on another element's site, or sunk one metal below another, which takes diffusion. The slab's middle, with 8 of its atoms, was held as in the crystal. The rest was relaxed on 8 k-points, and the energy is on 18 k-points, with Gaussian smearing of 0.07 eV and, where its faces differ, a dipole correction. A relaxation had that only if the slab has a gap and its two vacuum levels differ by over 1 eV. The closed cell has the same points in the plane, and its cut was opened by lengthening its third vector. All values are from plane waves to 600 eV and the PAW datasets Zr_sv_GW and O_GW_new. Stresses were corrected for the basis's Pulay stress. Moments, parallel on each face, were tried on the atoms that lose bonds, in the rigid cut and in any low slab with a gap under 0.6 eV. A magnetic state is given if it's over 4 meV lower, so where moments are just setting in, a traction can be too high by a few per cent of the peak. PBEsol and r²SCAN+rVV10 repeated the key energies, and the traction at r²SCAN's peak, as single points on its structures, strained to their own lattices, but for r²SCAN+rVV10, which is on r²SCAN's. HSE06 repeated the relaxed work on the unstrained structures and 8 k-points, with r²SCAN's change to the finer mesh added. The other functionals had the starting moments of r²SCAN's magnetic states, and tried no others. Bader's charges are from critic2. Neighbours are listed out to 2.51 Å, or to 1.22 times the nearest one's distance if that is more, and gaps are those on the k-mesh. There is no spin–orbit coupling, zero-point motion or temperature.", "known_errors": "On the cases calculated so far, the main method missed its check against published measurements, most of them taken from abstracts or at second hand: Griffith's toughness was off by 31% (0.18 MPa√m) at the median of 37 measured planes of brittle crystals, and too low in 25, and the order was right in 92% of the pairs whose measurements differ by over 30%. The plane of lowest toughness was one that is seen to cleave most readily in 36 of 47 crystals. In a sample of planes, a finer k-mesh or a thicker slab moved the work by under 1%, but by 3% where a face reconstructs deeply. Single points in a second code, our DFT code, on the same structures gave most works within 2%, and all within about 4%. With dispersion a slab still attracts its images: twice the vacuum raised such functionals' works by up to 0.013 J/m², which is 3% of a layered crystal's. A harder search of the wider cells was then added wherever a wider form competes, except in metallic elements, but such a plane may have a still lower one. The traction is that of the cut of the lowest rigid work, and on the learned potential another cut's peak is over 10% lower in 4% of planes.", "doubts": ["Some of these results are doubtful; see the notes after them."], "rigid_work_of_separation_J_per_m2": {"r2SCAN": 5.83, "PBEsol": 5.49, "r2SCAN+rVV10": 6.28}, "relaxed_work_of_separation_J_per_m2": {"r2SCAN": 2.98, "PBEsol": 2.81, "r2SCAN+rVV10": 3.39, "HSE06": 2.83}, "agreement_on_the_lowest_work": "The methods span 0.58 J/m², or 19% of their mean size.", "peak_traction_GPa": {"r2SCAN": 42.5, "PBEsol": 41.1, "r2SCAN+rVV10": 43.8}, "agreement_on_the_traction": "The methods span 2.7 GPa, or 6% of their mean size.", "opening_at_the_peak_r2SCAN_ang": 0.56, "Griffith_toughness_r2SCAN_MPa_sqrt_m": [0.9, 0.98], "stiffness_along_the_normal_r2SCAN_GPa": 399, "cut": {"bonds_broken_in_the_cell": "2 Zr–O of 2.05 Å, 2 Zr–O of 2.17 Å, 2 Zr–O of 2.27 Å, 2 O–O of 2.55 Å", "outermost_atoms": "1 O on both faces", "gap_between_its_atomic_planes_ang": 0.08, "bonds_broken_per_nm2": 29.5, "rigid_work_per_broken_bond_r2SCAN_eV": 1.23}, "perfect_crystal_r2SCAN": {"space_group": "P2_1/c (14)", "conventional_cell_to_which_the_indices_refer": {"a_ang": 5.154, "b_ang": 5.225, "c_ang": 5.331, "beta": 99.4}, "gap_eV": 4.14, "atoms": [{"element": "O", "neighbours_ang": "1 Zr at 2.154, 1 Zr at 2.174, 2 Zr at 2.263, 1 O at 2.551, 1 O at 2.593", "bader_charge_e": -1.36}, {"element": "O", "neighbours_ang": "1 Zr at 2.054, 1 Zr at 2.067, 1 Zr at 2.162", "bader_charge_e": -1.31}, {"element": "Zr", "neighbours_ang": "1 O at 2.054, 1 O at 2.067, 2 O at 2.158, 1 O at 2.174, 2 O at 2.263", "bader_charge_e": 2.68}]}, "rigid_opening_r2SCAN": {"columns": ["opening_ang", "energy_J_per_m2", "traction_GPa", "gap_eV"], "rows": ["0 | 0.0 | 0.0 | 4.14", "0.15 | 0.183 | 22.6 | 4.04", "0.3 | 0.63 | 35.6 | 3.83", "0.45 | 1.214 | 41.4 | 3.56", "0.56 | 1.677 | 42.5 | 3.37", "0.6 | 1.846 | 42.3 | 3.31", "0.8 | 2.663 | 38.9 | 3.04", "1.05 | 3.541 | 31.2 | 2.83", "1.4 | 4.437 | 20.4 | 2.66", "1.9 | 5.163 | 9.91 | 2.45", "2.6 | 5.591 | 3.58 | 2.3", "3.6 | 5.777 | 0.86 | 2.27", "apart | 5.831 | – | 2.27"]}, "starts_on_the_coarser_mesh_r2SCAN": [{"start": "the rigid cut", "cut": {"bonds_broken_in_the_cell": "2 Zr–O of 2.07 Å, 2 Zr–O of 2.16 Å, 2 Zr–O of 2.17 Å, 2 Zr–O of 2.27 Å", "outermost_atoms": "1 O on both faces", "shape": "the sides interlock by 0.86 Å"}, "work_J_per_m2": 3.18, "ended": "with atoms on other sites"}, {"start": "the rigid cut", "cut": {"bonds_broken_in_the_cell": "1 Zr–O of 2.05 Å, 1 Zr–O of 2.07 Å, 1 Zr–O of 2.15 Å, 1 Zr–O of 2.16 Å, 1 Zr–O of 2.17 Å, 1 Zr–O of 2.26 Å, 1 Zr–O of 2.27 Å, 2 O–O of 2.55 Å, 1 O–O of 2.59 Å", "outermost_atoms": "1 O on both faces", "shape": "the sides interlock by 0.47 Å"}, "work_J_per_m2": 4.06, "ended": "with atoms on other sites"}, {"start": "another start's end, with its atoms renumbered", "work_J_per_m2": 3.18}, {"start": "the rigid cut", "work_J_per_m2": 3.96}, {"start": "another start's end, with its atoms renumbered", "work_J_per_m2": 4.06}, {"start": "the potential's lowest", "work_J_per_m2": 2.98, "ended": "as the one given"}, {"start": "the potential's lowest", "work_J_per_m2": 2.98}, {"start": "the potential's lowest", "work_J_per_m2": 2.98}, {"start": "a shake of the best", "work_J_per_m2": 2.98}], "relaxed_slab_r2SCAN": {"slab_gap_eV": 3.88, "ionisation_energy_of_the_highest_filled_level_which_may_be_a_surface_state_eV": 8.06, "outermost_atoms_of_either_face": [{"element": "O", "depth_ang": 0.0, "moved_outwards_ang": -0.38, "moved_sideways_ang": 0.3, "neighbours_ang": "1 Zr at 1.982, 1 Zr at 2.008", "bader_charge_e": -1.24}, {"element": "O", "depth_ang": 0.01, "moved_outwards_ang": 0.0, "moved_sideways_ang": 1.05, "neighbours_ang": "2 Zr at 1.989", "bader_charge_e": -1.24}, {"element": "Zr", "depth_ang": 1.05, "moved_outwards_ang": 0.05, "moved_sideways_ang": 0.17, "neighbours_ang": "1 O at 1.993, 1 O at 2.008, 2 O at 2.165, 1 O at 2.255, 1 O at 2.267", "bader_charge_e": 2.64}, {"element": "Zr", "depth_ang": 1.05, "moved_outwards_ang": -0.39, "moved_sideways_ang": 0.35, "neighbours_ang": "2 O at 1.983, 2 O at 2.145, 1 O at 2.317, 1 O at 2.400", "bader_charge_e": 2.62}, {"element": "O", "depth_ang": 1.84, "moved_outwards_ang": 0.79, "moved_sideways_ang": 0.88, "neighbours_ang": "1 Zr at 2.146, 1 Zr at 2.167, 1 Zr at 2.300, 1 Zr at 2.322", "bader_charge_e": -1.38}], "structure": {"cell_ang": [[5.154, 0.0, 0.0], [0.871, 5.26, 0.0], [0.0, 0.0, 28.1]], "atoms_ang": ["O -2.178 2.573 6.635", "O -5.186 -0.081 6.648", "Zr -3.234 3.880 7.687", "Zr -1.107 1.238 7.686", "O 0.836 5.303 9.286", "O -2.139 2.530 9.219", "O -2.610 -0.082 8.509", "O 0.401 2.582 8.470", "Zr -0.695 3.807 10.079", "Zr -3.707 1.299 10.099", "O -4.139 3.167 11.010", "O -1.527 5.321 11.252", "O -1.563 2.779 11.695", "O -4.730 0.712 11.814", "Zr -3.043 4.156 12.525", "Zr -1.240 1.103 12.964", "O 0.381 4.444 13.618", "O -2.382 2.746 14.013", "O -2.817 0.117 14.088", "O -0.054 1.814 14.483", "Zr -0.805 3.733 15.137", "Zr -3.478 1.526 15.576", "O -4.294 3.341 16.287", "O -1.128 5.409 16.406", "O -1.962 2.691 16.849", "O -4.575 0.537 17.091", "Zr -3.271 3.929 18.002", "Zr -1.131 1.177 18.021", "O 0.837 5.212 19.630", "O -2.174 2.547 19.592", "O -2.575 -0.100 18.881", "O 0.401 2.673 18.815", "Zr -0.672 3.868 20.415", "Zr -3.669 1.250 20.414", "O -4.751 2.548 21.453", "O -1.743 5.203 21.466"]}}, "notes_on_the_results": {"doubts": ["The clean slab's relaxation reaches its held middle, whose bonds changed by up to 3.6% and whose forces reach 1.3 eV/Å. So a thicker slab may give a lower work.", "Atoms over 2 Å below the clean slab's faces moved by up to 1.3 Å, which in a metastable crystal may begin another phase. Part of the gain would then be the crystal's, and grow with the slab's thickness."]}, "run_times": ["r²SCAN relaxation of the crystal, in VASP (12 atoms): 564 s on 32 vCPUs (AMD EPYC).", "a search of cuts and their faces on the learned potential PET-MAD (36 atoms): 551 s on 16 vCPUs (AMD EPYC).", "r²SCAN relaxation of a slab, in VASP, 8 runs (36 atoms): 349 to 8,960 s each on 32 vCPUs (AMD EPYC, Intel Xeon).", "r²SCAN relaxation of a slab, from a shake, in VASP (36 atoms): 2,143 s on 32 vCPUs (AMD EPYC).", "r²SCAN single point of a slab, in VASP, 6 runs (36 atoms): 237 to 1,522 s each on 32 vCPUs (AMD EPYC).", "r²SCAN single point of the closed cell, in VASP, 2 runs (36 atoms): 125 to 239 s each on 32 vCPUs (AMD EPYC, Intel Xeon).", "r²SCAN single point of a partly opened cut, in VASP, 11 runs (36 atoms): 232 to 316 s each on 32 vCPUs (AMD EPYC, Intel Xeon).", "PBEsol relaxation of the crystal, in VASP (12 atoms): 234 s on 32 vCPUs (Intel Xeon).", "PBEsol single point of the closed cell, in VASP (36 atoms): 108 s on 32 vCPUs (Intel Xeon).", "PBEsol single point of a slab, in VASP, 2 runs (36 atoms): 354 to 465 s each on 32 vCPUs (AMD EPYC, Intel Xeon).", "PBEsol single point of a partly opened cut, in VASP (36 atoms): 166 s on 32 vCPUs (AMD EPYC).", "r²SCAN+rVV10 single point of the closed cell, in VASP (36 atoms): 212 s on 32 vCPUs (AMD EPYC).", "r²SCAN+rVV10 single point of a slab, in VASP, 2 runs (36 atoms): 537 to 567 s each on 32 vCPUs (AMD EPYC, Intel Xeon).", "r²SCAN+rVV10 single point of a partly opened cut, in VASP (36 atoms): 349 s on 32 vCPUs (Intel Xeon).", "HSE06 single point of the closed cell, in VASP (36 atoms): 3,282 s on 32 vCPUs (Intel Xeon).", "HSE06 single point of a slab, in VASP (36 atoms): 4,939 s on 32 vCPUs (AMD EPYC).", "a search of faces in a wider cell on the learned potential PET-MAD, 6 runs (72 atoms): 1,903 to 9,909 s each on 16 vCPUs (AMD EPYC).", "r²SCAN phonons and stiffness of the unstrained crystal, in VASP (24 atoms): 2,912 s on 32 vCPUs (AMD EPYC)."]}